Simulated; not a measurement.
{"formula": "Ra5SrS6", "space_group": "C2/m", "property": "orbital make-up of the electronic states", "method": {"name": "r²SCAN+rVV10, with Löwdin's projections of the states", "program": "our DFT code", "known_error": "In our tests on 61 crystals, our DFT code and VASP agreed within 0.05 eV on a centre and 1 point on a share nine times in ten, but another choice of orbitals often changes a share by 10 to 60% of itself, and typically moves a centre by 0.1 eV, or by 0.3 for an early metal's d and 0.7 for a metal's p."}, "notes": ["Our DFT code projects the states on free atoms' orbitals, made orthogonal by Löwdin's method, and our own script averages over energy, so counts and shares are approximate.", "A shell's centre is the mean energy of the middle 80% of its filled states, over all its element's atoms, and its marks are the means around their 10% and 90% points. Its count includes its share of the bonds, so a formally empty shell has one too.", "Energies are from the valence-band top, and states are counted down to −17 eV. A shell may have gaps between its marks, so its centre is a mean and needn't be a level. Weight in a distant band can pull a mark far out, and the centre too.", "The shares of the highest filled and the lowest empty state are means over any states that are degenerate with them. Those within 0.3 eV can differ, since a flatter band nearby can outweigh that state.", "The rest of the states lies in shells that aren't named, such as most elements' outer s, or in no orbital, as between the atoms. Most metals' empty p shells aren't projected on, so their neighbours' counts and shares take in part of that weight.", "The empty d shells of Ra and Sr are projected on for the shares, and not for the counts.", "The d shells of Ra and Sr are wide enough to take in part of the neighbours' states, so their weight in the filled states can be too high.", "The values leave out spin–orbit coupling.", "The remaining notes are on the crystal's structure and ground state.", "Nearly all the compounds of Ra from which the hull is built are copies of like elements' compounds, so a missing competing phase is likelier than usual.", "The gap in r²SCAN+rVV10 is typically 20 to 30% too narrow, by our tests.", "With spin–orbit coupling a gap in r²SCAN+rVV10 is usually too narrow, so it needn't be nearer the real one than the gap without."], "structure": {"cell": {"a": 7.961, "b": 13.779, "c": 7.949, "beta": 109.51}, "sites": [["Ra", "2a", 0, 0, 0], ["Ra", "4g", 0, 0.3326, 0], ["Ra", "4h", 0, 0.1664, 0.5], ["Sr", "2d", 0, 0.5, 0.5], ["S", "4i", 0.2613, 0, 0.7432], ["S", "8j", 0.2405, 0.3401, 0.7421]], "relaxed_in": "r²SCAN+rVV10", "starting_structure": "a guess, made by putting other elements into another crystal's structure, with its cell estimated from like compounds, by learned potentials and a fit to DFT's volumes"}, "values": {"filled_shells": {"S 3p": {"electrons_per_atom": 5.5, "centre_eV": -0.7, "lower_mark_eV": -1.5, "upper_mark_eV": -0.2}}, "shares_within_0.3_eV_of_the_valence_band_top_percent": {"S 3p": 86, "Ra 6d": 6, "Sr 4d": 1, "the rest": 6}, "shares_within_0.3_eV_of_the_conduction_band_bottom_percent": {"Ra 6d": 85, "Sr 4d": 11, "S 3p": 2, "the rest": 2}, "shares_of_the_highest_filled_state_percent": {"S 3p": 92, "Ra 6d": 1, "the rest": 6}, "shares_of_the_lowest_empty_state_percent": {"Ra 6d": 87, "Sr 4d": 11, "the rest": 2}}, "ground_state": {"method": "r²SCAN+rVV10", "program": "our DFT code", "energy_above_hull_meV_per_atom": 20, "magnetic_order": "none"}, "run_times": {"this_property": ["Our DFT code, r²SCAN+rVV10 single point with density of states, 2 runs (12 atoms, 4×4×4 k-mesh, 648-point k-mesh for the density of states): 32 to 71 s each on 16 vCPUs.", "Of these, the runs added for the analysis of the shells (methods run: r²SCAN+rVV10) used 19 vCPU-minutes.", "Of these, the runs added for the analysis of the band edges (methods run: r²SCAN+rVV10) used 8.5 vCPU-minutes.", "A calculation may also rest on runs that weren't added for it."]}}